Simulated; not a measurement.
{"reaction": "Ga(CH3)3 + SiCl2 → Ga(SiCl2CH3)(CH3)2", "what": "Insertion in the gas: SiCl2 inserts into the Ga–CH3 bond.", "about": "One reaction of two uncharged molecules in the gas. The first is a precursor for atomic layer or chemical vapour deposition, a fragment of one or the product of its earlier exchanges, and the other a co-reactant, etchant, by-product or radical that it may meet. Such reactions run where doses overlap, and are only analogues of those on a surface. The reaction was listed by rule, so the same pair may react faster in another way, and its molecules may never have been made. Each is taken as a monomer, though some, such as BH3 and many of Al's, dimerise. Formulas show which atoms are joined, and no multiple bonds.", "method": {"program": "PySCF 2.15.1, in Gaussian basis sets with density fitting. Elements beyond Kr have scalar-relativistic core potentials, and lighter ones no relativity.", "search": "The learned potential OrbMol-v2 searched each molecule's shapes, conformers and spins. It sought the path from random guesses with the bonds half made, and by drawing the free molecules together, and followed each saddle down on both sides. Isomers of one complex are taken to interconvert freely.", "structures": "The lowest few forms of each molecule and the lowest path's saddles were relaxed in ωB97X-D3(BJ), in def2-TZVP with def2-SVP on C and H. So were that path's intermediates, and the reactants' complex and the deepest one where the potential binds them by over 34 kJ/mol, in one whole spin. That functional also gave the harmonic vibrations (by finite differences), the dipoles, the Mayer bond orders and the Hirshfeld charges, whose free atoms are spherical, spin-restricted Hartree–Fock ones.", "energies": "Single points on those structures in def2-TZVPD, with no counterpoise correction. ωB97M-V is the main method, and each molecule has the spin that is lowest in it. Open shells are unrestricted, and so is a singlet saddle, pair's complex or molecule with a partly filled d shell, where ωB97X-D3(BJ) finds that lower. Those states were tested for stability only in that functional, from which the others start. The d⁰ molecules of Cr, Ru and Os were tested too, unless a doubt says otherwise, but are taken as open shells only where all four functionals prefer that by 8 kJ/mol or more, since exact exchange favours it. Other singlet molecules are restricted and untested. r²SCAN has no exact exchange, and usually puts barriers too low. Spin–orbit coupling is left out, but for the levels of free O, OH and halogen atoms, which are from separate first-order PBE0 runs in our DFT code.", "CCSD(T)": "On restricted Hartree–Fock orbitals with a frozen core, in def2-TZVPP, plus MP2's change on going to def2-QZVPP. It isn't extrapolated to a complete basis. Transition metals' outer s and p shells, and the d shells of Ga to Br and In to I, are correlated in these valence bases with no counterpoise correction, which overbinds their saddles and complexes (by up to 26 kJ/mol, or 39%, in a few tests in MP2).", "thermal_terms": "Ideal gases at 1 bar, of rigid rotors with unscaled harmonic vibrations, each in one conformer. The entropy of modes under about 100 cm⁻¹ is damped by Grimme's formula. All the methods share these terms.", "rates": "Transition-state theory from the free reactants over each saddle, with Eckart's tunnelling. That is in series with their meeting, as hard spheres 5 Å across, and with the products' parting, by detailed balance with such a meeting (or for a single product, with its falling apart at kT/h). They're forward rates, in the limit of high pressure, with any complex in a steady state. An error of 10 kJ/mol changes one eightfold at 300 °C. The shared entropies' error can be tenfold too, and isn't in the spread."}, "known_errors": ["Against measurements on small molecules, ωB97M-V missed three of our five marks. Its reaction enthalpies are off by 7 kJ/mol on average (8%) in 27 cases with no transition metal, which passed, and by 20 (24%) in 14 with one, which missed. Its 16 rates of abstraction are off threefold on average, which passed. Its 12 other rates are off twentyfold, and their changes between like cases by 106%, which missed. The worst are its only two of transition metals: Ti(NMe2)4 with NH3 is ten million times too slow, for no known reason, and Fe(CO)4 with H2, which changes spin, 20,000 times too fast. Its 20 activation energies are off by 7 kJ/mol (42%), which missed. In that order CCSD(T), which lacks that Ti case, is off by 6%, 16%, elevenfold, eightfold and 21%. Four more cases have no calculated rate. Nearly all the rates are of silanes and germanes, and none is of Mo, W, Ru, Rh or Ir, nor of an exchange between centres, a silylation, an addition to an oxo or a transfer of O.", "In 47 random cases with a rate, most of them small, a separate search from other random starts gave one over ten times higher in 1 (2%), by 300,000 times, and over ten times lower in 2.", "DFT refines only the potential's lowest saddle for a stage, unless that fails. "], "molecules": {"Ga(CH3)3": {"spin": "singlet", "reacting_bonds": ["Ga–C 1.97 Å, order 1.03"], "charges_e": ["Ga +0.52"], "dipole_D": 0.0, "symmetry_number": 6}, "SiCl2": {"spin": "singlet", "dipole_D": 0.89, "symmetry_number": 2}, "Ga(SiCl2CH3)(CH3)2": {"spin": "singlet", "reacting_bonds": ["Ga–Si 2.40 Å, order 0.84", "Si–C 1.86 Å, order 1.15"], "charges_e": ["Ga +0.43", "Si +0.22"], "dipole_D": 2.8, "symmetry_number": 1}}, "the_parted_bond_in_the_product": "Ga–C 3.72 Å, order 0.00", "reaction_enthalpy_at_298_K_kJ_mol": {"ωB97M-V": -168.4, "PW6B95-D3(BJ)": -176.0, "PBE0-D3(BJ)": -192.8, "r²SCAN-D4": -192.3, "CCSD(T)": -175.4, "range": "24.4 kJ/mol, 13% of their mean size", "signs": "agree"}, "of_which_zero_point_kJ_mol": 8.7, "reaction_entropy_at_298_K_J_mol_K": -152.1, "ωB97M-V_reaction_free_energy_at_1_bar_kJ_mol": {"100 °C": -110.9, "200 °C": -94.8, "300 °C": -78.8, "400 °C": -62.9}, "paths": [{"whole_spin": "singlet", "tries": 128, "path": "The lowest that one search found. A lower one may exist.", "another_search": "Those tries were in two searches, of which the other gave a path that DFT didn't confirm whole.", "stages": [{"no_barrier": "On the potential the free reactants can fall together into the product with no barrier. ωB97X-D3(BJ) single points at 18 places on that approach, from +2 to -212 kJ/mol over those molecules in their lowest spins, show none over 4 kJ/mol, though one between two of them wouldn't show, and that functional and basis tend to bind more than ωB97M-V does."}]}], "rates": {"no_saddle": "The methods enter only by the reaction's free energy, so their agreement says nothing of the rate's error.", "°C": [100, 200, 300, 400], "log10_rate_constant_cm3_per_molecule_and_s": {"hard spheres": [-9.5, -9.5, -9.4, -9.4]}, "ωB97M-V_log10_chance_per_collision": [0.0, 0.0, 0.0, 0.0], "ωB97M-V_limited_at_300_°C_by": "the reactants' meeting, so this is only a ceiling, and the need to line up can make the real rate far lower"}, "doubts": ["A single product has to lose its energy in collisions, so at a reactor's low pressure the rate can be far lower, or the product may fall apart in another way."], "run_times": ["search over shapes, conformers and spins, with the learned potential OrbMol-v2, 3 runs (3 to 16 atoms): 10 to 34 s each on 4 vCPUs (AMD EPYC, Intel Xeon).", "ωB97X-D3(BJ) relaxations and vibrations, and single points in four functionals, in PySCF, 2 runs (3 to 13 atoms): 74 to 341 s each on 4 vCPUs (AMD EPYC, Intel Xeon).", "ωB97X-D3(BJ) relaxations and vibrations, and single points in four functionals, in PySCF (16 atoms): 1,100 s on 8 vCPUs (AMD EPYC).", "search for a reaction's path, with the learned potential OrbMol-v2, 2 runs (16 atoms): 296 to 453 s each on 16 vCPUs (AMD EPYC).", "ωB97X-D3(BJ) saddle search and vibrations, and single points in four functionals, in PySCF (16 atoms): 7,253 s on 8 vCPUs (AMD EPYC).", "ωB97X-D3(BJ) single points along a path, in PySCF (16 atoms): 216 s on 8 vCPUs (AMD EPYC).", "CCSD(T) in a triple-zeta basis, and MP2 in that and a quadruple-zeta one, in PySCF (13 atoms): 567 s on 8 vCPUs (Intel Xeon).", "CCSD(T) in a triple-zeta basis, and MP2 in that and a quadruple-zeta one, in PySCF (3 atoms): 32 s on 4 vCPUs (AMD EPYC).", "CCSD(T) in a triple-zeta basis, and MP2 in that and a quadruple-zeta one, in PySCF (16 atoms): 2,101 s on 32 vCPUs (AMD EPYC)."]}